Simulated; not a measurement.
{"formula": "Rb3ReO5", "space_group": "P3_121", "property": "orbital make-up of the electronic states", "method": {"name": "r²SCAN, with Löwdin's projections of the states", "program": "our DFT code", "known_error": "In our tests on 61 crystals, our DFT code and VASP agreed within 0.05 eV on a centre and 1 point on a share nine times in ten, but another choice of orbitals often changes a share by 10 to 60% of itself, and typically moves a centre by 0.1 eV, or by 0.3 for an early metal's d and 0.7 for a metal's p."}, "notes": ["Our DFT code projects the states on free atoms' orbitals, made orthogonal by Löwdin's method, and our own script averages over energy, so counts and shares are approximate.", "A shell's centre is the mean energy of the middle 80% of its filled states, over all its element's atoms, and its marks are the means around their 10% and 90% points. Its count includes its share of the bonds, so a formally empty shell has one too.", "What a shell has below the lowest energy that is counted, as in the 2s bands of N, O and F, is left out, so its count can be short.", "Energies are from the valence-band top, and states are counted down to −12 eV, or −17 for Rb 4p. A shell may have gaps between its marks, so its centre is a mean and needn't be a level. Weight in a distant band can pull a mark far out, and the centre too.", "The shares of the highest filled and the lowest empty state are means over any states that are degenerate with them. Those within 0.3 eV can differ, since a flatter band nearby can outweigh that state.", "The rest of the states lies in shells that aren't named, such as most elements' outer s, or in no orbital, as between the atoms. Most metals' empty p shells aren't projected on, so their neighbours' counts and shares take in part of that weight.", "These states are calculated without spin–orbit coupling, which would split Rb 4p and Re 5d.", "The remaining notes are on the crystal's structure and ground state.", "The gap in r²SCAN is typically 20 to 30% too narrow, by our tests."], "values": {"filled_shells": {"Rb 4p": {"electrons_per_atom": 6.0, "centre_eV": -9.25, "lower_mark_eV": -9.6, "upper_mark_eV": -9.0}, "Re 5d": {"electrons_per_atom": 3.9, "centre_eV": -4.47, "lower_mark_eV": -4.7, "upper_mark_eV": -4.3}, "O 2p": {"electrons_per_atom": 4.9, "centre_eV": -1.92, "lower_mark_eV": -4.5, "upper_mark_eV": -0.1}}, "shares_within_0.3_eV_of_the_valence_band_top_percent": {"O 2p": 97, "Re 5d": 1, "the rest": 2}, "shares_within_0.3_eV_of_the_conduction_band_bottom_percent": {"Re 5d": 50, "O 2p": 40, "the rest": 10}, "shares_of_the_highest_filled_state_percent": {"O 2p": 98, "Re 5d": 1, "the rest": 2}, "shares_of_the_lowest_empty_state_percent": {"Re 5d": 50, "O 2p": 35, "the rest": 15}}, "structure": {"cell": {"a": 6.324, "c": 15.122}, "sites": [["Rb", "3a", 0.2855, 0, "1/3"], ["Rb", "6c", 0.074, 0.366, 0.9165], ["Re", "3b", 0.3794, 0, "5/6"], ["O", "3b", 0.6637, 0, "5/6"], ["O", "6c", 0.1498, 0.309, 0.2527], ["O", "6c", 0.2379, 0.7144, 0.7681]], "relaxed_in": "r²SCAN", "starting_structure": "a guess, made by putting other elements into another crystal's structure, and relaxing or resizing it with learned potentials"}, "ground_state": {"method": "r²SCAN", "program": "our DFT code", "energy_above_hull_meV_per_atom": 0, "magnetic_order": "none"}, "notes_on_the_results": {"notes": ["The highest energy at which Rb 4p holds most of the states is −8.91 eV, and the next band begins 4.20 eV above that."]}, "run_times": {"this_property": ["Our DFT code, r²SCAN single point with density of states (27 atoms, 75 k-points, 400-point k-mesh for the density of states): 2.1 min on 16 vCPUs (Intel Xeon)."]}}